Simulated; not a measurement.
{"title": "Diffusion of Ir through Ni₃Si, as an interstitial", "series": ["Guests in Ni₃Si, between the sites", "Ir in silicides, between the sites"], "method": "Plane-wave PAW DFT in our DFT code, in a neutral periodic cell of the ideal crystal, of fixed size, at 0 K, with no zero-point energy or spin–orbit coupling. The learned potential PET-MAD-S 1.6 proposed starting structures, and gives none of the values. r²SCAN relaxed them with quicker settings: a 2×2×2 k-mesh, a smearing of 0.2 eV, coarser grids, larger cores for a host's late metals, and plane waves that fade out around 390 eV. r²SCAN's energies are single points at those structures, on a 7×7×7 mesh (interpolated from a coarser one) with that cutoff at 570 eV and a search for lower electronic and magnetic states, and are extrapolated from a smearing of 0.1 eV to none. PBEsol, RPBE and optB86b-vdW gave single points on the coarse mesh, with spin only where r²SCAN has moments and with those structures stretched to each one's own lattice, and take r²SCAN's correction for the mesh.", "search": "The potential found 9 forms and tried 71 paths between them. r²SCAN then made 21 relaxations, screened the saddles that could matter by single points, and made 11 climbing-image elastic bands, from bent starts. No saddle's vibrations were calculated. The search lets the guest push out a host atom that stays near, but adds no other defect to the ideal crystal. This is diffusion through the perfect lattice, while in a real film grain boundaries are often much faster.", "definitions": "The migration barrier is the highest saddle of the lowest path found on which the guest can travel without end, over the defect's lowest form. The highest saddle over the guest's own element is the solution energy plus the barrier. The guest comes from face-centred cubic Ir. A relaxation volume is by how much the defect would swell a free crystal, and directions are on the conventional cell's three axes.", "known_errors": "Interstitials' barriers in compounds haven't been checked against measurements. In tests, a final mesh 1.6 times as dense moved 9 barriers by 0.01 eV on average (0.4% of their size, and 0.03 eV at most), and 21 vacancies' formation energies by 0.03 eV on average (1.4% of their size, and 0.13 eV at most). Cells of twice the size moved 14 barriers by 0.09 eV on average (3.0% of their size, and 0.39 eV at most), and 12 vacancies' formation energies by 0.07 eV on average (2.3% of their size, and 0.29 eV at most). VASP in our DFT code's place moved 7 barriers by 0.01 eV on average (0.3% of their size, and 0.02 eV at most), and 4 vacancies' formation energies by 0.01 eV on average (0.3% of their size, and 0.02 eV at most). The search can miss a lower path or form. Of 53 routes that a test searched again, twice as hard and with other potentials, 4 ended with a saddle or a resting form over 0.1 eV lower, and 2 with one that much higher, by up to 23% of the barrier. ", "host": {"name": "Ni₃Si", "structure": "Cu₃Au type", "space_group": "Pm-3m (221)", "r²SCAN lattice constants, Å": [3.464, 3.464, 3.464], "r²SCAN bulk modulus, GPa": 240, "supercell": "108 sites, at least 10.39 Å from their images", "formation energy, eV per atom": {"r²SCAN": -0.43, "PBEsol": -0.53, "RPBE": -0.43, "optB86b-vdW": -0.45}, "r²SCAN mean Bader charges, e": {"Ni": -0.16, "Si": 0.47}, "r²SCAN chemical potentials, in eV from the pure elements'": {"Ni-rich": {"Ni": 0.0, "Si": -1.74}, "Si-rich": {"Ni": -0.58, "Si": 0.0}}}, "values": {"migration barrier, eV": {"r²SCAN": 1.39, "PBEsol": 1.38, "RPBE": 1.07, "optB86b-vdW": 1.2}, "solution energy, eV": {"r²SCAN": 3.96, "PBEsol": 4.03, "RPBE": 3.42, "optB86b-vdW": 3.65}, "highest saddle over the guest's own element, eV": {"r²SCAN": 5.35, "PBEsol": 5.4, "RPBE": 4.5, "optB86b-vdW": 4.85}, "directions": "That barrier is for travel within the (1 0 0) plane or any equivalent.", "migration barrier in all three dimensions, eV": {"r²SCAN": 1.46, "PBEsol": 1.46, "RPBE": 1.26, "optB86b-vdW": 1.33}, "agreement": "r²SCAN, PBEsol, RPBE and optB86b-vdW put the migration barrier from 1.07 to 1.39 eV, a spread of 23% of r²SCAN's value."}, "rates": {"about": "Each is log₁₀ of a rate in s⁻¹, as ν exp(−E/kT) with that functional's energy. ν is 2.1 THz, the frequency in a sine-shaped well of the limiting hop's r²SCAN height, length and mass. That leaves out the entropy and the number of equivalent hops, which can add two or more decades, and an error of 0.1 eV is 0.75 decades at 400 °C.", "one interstitial's passages over the highest saddle": {"100 °C": {"r²SCAN": -6.4, "PBEsol": -6.3, "RPBE": -2.2, "optB86b-vdW": -3.9}, "400 °C": {"r²SCAN": 1.9, "PBEsol": 2.0, "RPBE": 4.3, "optB86b-vdW": 3.4}, "800 °C": {"r²SCAN": 5.8, "PBEsol": 5.9, "RPBE": 7.3, "optB86b-vdW": 6.7}}}, "the lowest form, in r²SCAN": {"form": "The guest is on a site of Ni, 0.06 Å from its centre. Empty or shared site: Ni (2.4 Å from the guest). An atom of Ni (2.6 Å from the guest) lies off the sites, 2.04 Å from an atom of Ni. An atom of Ni (2.6 Å from the guest) lies off the sites, 2.04 Å from an atom of Ni.", "guest's nearest atoms' distances, Å": {"Si": [2.51, 2.51, 2.53, 2.53], "Ni": [2.54, 2.54, 2.55, 2.55, 2.55, 2.56, 2.56, 2.62, 2.62]}, "guest's Bader charge, e": -0.86, "guest's Bader volume, Å³": 16.2, "guest's moment, μB": 0.06, "relaxation volume, Å³": 23.5, "atoms around the guest (x y z from it, Å)": "Si 1.75 1.80 -0.07; Si -1.75 1.80 -0.07; Si 1.85 -1.71 -0.30; Si -1.85 -1.71 -0.30; Ni 0.00 1.84 1.76; Ni 0.00 -1.72 -1.87; Ni 0.00 1.78 -1.83; Ni -1.76 0.04 -1.85; Ni 1.75 0.04 -1.85; Ni 1.85 0.33 1.74; Ni -1.86 0.32 1.74; Ni 1.02 -1.72 1.69; Ni -1.02 -1.72 1.70; Ni 0.00 -0.03 3.38; Ni 0.00 -3.38 0.00; Ni 3.48 0.05 -0.07; Ni 0.00 3.48 -0.05; Ni -3.48 0.05 -0.07"}, "the highest saddle, in r²SCAN": {"on a hop in which": "the guest moves 1.83 Å, an atom of Ni moves 1.68 Å and an atom of Ni moves 1.68 Å", "guest's nearest atoms' distances, Å": {"Ni": [2.21, 2.21, 2.39, 2.39, 2.57, 2.57], "Si": [2.24, 2.25]}, "guest's Bader charge, e": -1.42, "guest's Bader volume, Å³": 17.5, "guest's moment, μB": 0.0, "relaxation volume, Å³": 28.0, "atoms around the guest (x y z from it, Å)": "Ni 0.00 -0.45 -2.16; Ni 0.00 2.16 0.45; Si 2.12 -0.51 0.51; Si -2.12 -0.51 0.51; Ni 0.00 -0.52 2.33; Ni 0.00 -2.33 0.52; Ni 1.72 1.35 -1.35; Ni -1.73 1.35 -1.35; Ni 1.70 -2.10 -1.30; Ni 1.70 1.30 2.10; Ni -1.70 -2.10 -1.30; Ni -1.70 1.30 2.10"}, "path": {"about": "Energies here are r²SCAN's with the quicker settings, over form A, which is the lowest with the final ones. These hops can be repeated without end, and each round advances the guest by 2.45 Å along [0 1 -1] on average.", "forms": {"A": {"energy, eV": 0.0, "form": "The guest is on a site of Ni, 0.06 Å from its centre. Empty or shared site: Ni (2.4 Å from the guest). An atom of Ni (2.6 Å from the guest) lies off the sites, 2.04 Å from an atom of Ni. An atom of Ni (2.6 Å from the guest) lies off the sites, 2.04 Å from an atom of Ni."}, "B": {"energy, eV": 0.33, "form": "The guest is on a site of Ni, 0.04 Å from its centre. Empty or shared site: Ni (3.5 Å from the guest). An atom of Ni (3.7 Å from the guest) lies off the sites, 2.03 Å from an atom of Ni. An atom of Ni (3.7 Å from the guest) lies off the sites, 2.03 Å from an atom of Ni."}, "C": {"energy, eV": 0.54, "form": "The guest is on a site of Ni, 0.37 Å from its centre. Empty or shared site: Ni (2.8 Å from the guest). An atom of Ni (2.3 Å from the guest) lies off the sites, 2.02 Å from an atom of Ni. An atom of Ni (3.5 Å from the guest) lies off the sites, 2.02 Å from an atom of Ni."}, "D": {"energy, eV": 0.08, "form": "The guest is on a site of Ni, 0.04 Å from its centre. Empty or shared site: Ni (3.4 Å from the guest). An atom of Ni (2.5 Å from the guest) lies off the sites, 2.02 Å from an atom of Ni. An atom of Ni (4.5 Å from the guest) lies off the sites, 2.02 Å from an atom of Ni."}}, "hops": [{"from": "A", "to": "B", "in which": "an atom of Ni moves 2.17 Å, an atom of Ni moves 1.06 Å and an atom of Ni moves 1.06 Å", "top, eV": 1.43}, {"from": "B", "to": "C", "in which": "an atom of Ni moves 1.04 Å", "top, eV": 0.74}, {"from": "C", "to": "D", "in which": "an atom of Ni moves 1.04 Å", "top, eV": 0.6}, {"from": "D", "to": "C", "in which": "an atom of Ni moves 1.04 Å", "top, eV": 0.6}, {"from": "C", "to": "C", "in which": "the guest moves 1.83 Å, an atom of Ni moves 1.68 Å and an atom of Ni moves 1.68 Å", "top, eV": 1.46}, {"from": "C", "to": "B", "in which": "an atom of Ni moves 1.04 Å", "top, eV": 0.74}, {"from": "B", "to": "A", "in which": "an atom of Ni moves 2.17 Å, an atom of Ni moves 1.06 Å and an atom of Ni moves 1.06 Å", "top, eV": 1.43}]}, "run_times": ["r²SCAN relaxation of the perfect supercell, in our DFT code (108 atoms): 38 s on 16 vCPUs (AMD EPYC).", "r²SCAN single points at the full cutoff, on the fine mesh with a search for lower electronic states, and on the coarse mesh, in our DFT code, 5 runs (108 to 109 atoms): 36 to 94 s each on one H100.", "single points in PBEsol, RPBE, optB86b-vdW, in our DFT code, 2 runs (108 to 109 atoms): 30 to 73 s each on one H100.", "relaxations of a reference crystal or molecule in each functional, in our DFT code, 8 runs (1 to 8 atoms): 8 to 31 s each on 8 vCPUs (AMD EPYC, AMD EPYC 9755).", "a search for forms and paths with the learned potential PET-MAD-S 1.6, which only proposes structures (109 atoms): 5,655 s on 8 vCPUs (Intel Xeon).", "a stretch of the search for the lowest path, which is many r²SCAN relaxations and elastic bands, in our DFT code (109 atoms): 593 s on one H100."]}